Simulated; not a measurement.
{"material": "P2₁/m ZrTe₃(001) on P-3m1 SnS₂(0001)", "family": "metals on semiconductors and insulators", "design": {"substrate": "SnS2", "film": "ZrTe3", "fit": 1}, "method": "One abrupt interface between two stoichiometric slabs in vacuum, at 0 K, with the film strained to the substrate. Indices are on the axes of each space group's standard setting. Each crystal was relaxed beforehand in r²SCAN+rVV10 in VASP. The learned potential PET-MAD ranked its faces and endings, and with D3 chose the arrangement, and but for magnetic metals and some other magnets set the film's thinning and inner displacements and each slab's far face, which DFT holds as they are. r²SCAN+rVV10 in our DFT code (PAW, 480 eV, dipole correction) relaxed up to 6 Å on each side of the interface, and the same atoms of each slab alone, for up to three pairs of endings. The values are those of the pair with the highest work of separation less the cost of its two cuts, which is the potential's less what the bare slabs gain in DFT. Band edges are those of the unstrained bulk crystals in HSE06, plus any spin–orbit shift from r²SCAN in VASP, lined up by the atoms' potentials in each slab's middle, and followed to the interface along any field there.", "check_against_measurements": {"summary": "The barriers were compared with published measurements on 249 pairs, whatever face was measured and with a pair's two barriers related by its measured gap, and were 0.45 eV off for electrons and 0.53 for holes (root mean square), with the largest misses on wide gaps. Their differences between two substrates under one metal beat predicting none, though for electrons only narrowly without the gaps of over 5 eV, but those between two metals on one substrate didn't: they were 0.44 eV off against 0.38, though 70% of those measured at 0.2 eV or more had the right sign. The works were compared with those of 62 pairs, mostly from liquid drops on ceramics or glass and then raised by 28% (the median by which the solid metals' calculated surface energies exceed their liquids' measured surface tensions), and were 0.76 J/m² too high on average, most of all on nitrides, SiC and diamond, and their differences were worse than predicting none (1.04 against 0.54 J/m²). The dipole is unchecked. Where two metals' barriers were calculated to differ by 0.65 eV or more, the measured difference was typically a third of that, so a ranking of metals is the calculation's, and may not hold in real contacts. The 25 electron barriers that were calculated at 0.6 eV or less, with 1.5 eV or more for holes, were 0.5 eV too low on average. About a fifth of the library was added after this comparison: most of its magnets, ordered alloys and semimetals, every crystal of over 24 atoms, and those with Pr, Nd or a noble gas. Eleven electron barriers with those metals, seven of them Cr's, were then 0.77 eV off, or 0.43 without Cr on BN, which was 2.2 eV too low. Three more were stopped unfinished.", "properties": {"electron barrier": {"bar": "missed, with an error in a change of substrate of 0.63 eV, against a bar of 0.40 and 1.31 for predicting no change", "least_change_taken_as_resolved": "0.65 eV"}, "hole barrier": {"bar": "missed, with an error in a change of substrate of 0.80 eV, against a bar of 0.40 and 1.71 for predicting no change", "least_change_taken_as_resolved": "0.8 eV"}}, "failed": {"a barrier's change between two metals on one substrate": "an error of 0.44 eV, against a bar of 0.40 and 0.38 for predicting no change", "work of separation": "an error in a change of 1.04 J/m², against a bar of 0.45 and 0.54 for predicting no change"}}, "known_limit": "Against measurements of liquid metals on crystals with a gap, this method's works of separation did worse than predicting no change. They are those of ideal, clean faces, and can be many times the measured ones, above all on diamond, SiC and nitrides.", "warnings": ["Nothing tests how far the two crystals would react in time, or whether this interface could be grown. Other faces, endings or oxygen contents can give very different values."], "substrate": {"formula": "SnS2", "space_group": "P-3m1", "lattice_lengths_A": [3.664, 3.664, 5.928], "face": "(0001)", "cells_in_the_ending": 1, "outer_planes_before_relaxing": "S, Sn at 1.5 Å, S at 2.9 Å", "on_the_relaxed_bare_face": "each element's outermost atom lies at a depth of 0.0 Å for S and 1.5 Å for Sn", "hse06_gap_eV": 2.28, "r2scan_rvv10_gap_without_spin_orbit_coupling_eV": 1.69, "spin_orbit_coupling_included": true, "bare_ionisation_energy_eV": 7.31, "bare_electron_affinity_eV": 5.03}, "film": {"formula": "ZrTe3", "space_group": "P2_1/m", "lattice_lengths_A": [5.916, 3.972, 10.22], "face": "(001)", "cells_in_the_ending": 1, "outer_planes_before_relaxing": "Te₂, Zr at 1.7 Å, Te at 2.9 Å", "on_the_relaxed_bare_face": "each element's outermost atom lies at a depth of 0.0 Å for Te and 1.7 Å for Zr", "note": "The lattice lengths are the unstrained crystal's, and the bare levels the strained film's.", "bare_work_function_eV": 4.96}, "fit": "5 cells of ZrTe₃(001) on 10 of SnS₂(0001), with [1-20] along [5-4-10], in 116.3 Å² and 200 atoms; the film is strained by +1.7% and −2.7% in the plane and +1.0% along its normal", "values": {"electron_barrier_eV": 0.28, "hole_barrier_eV": 2.0, "work_of_separation_J_per_m2": 0.26, "shortest_distance_across_A": 3.61, "interface_dipole_eV": -0.35}, "standard_errors": {}, "definitions": {"electron_barrier_eV": "The substrate's conduction edge less the Fermi level.", "hole_barrier_eV": "The Fermi level less the substrate's valence edge.", "work_of_separation_J_per_m2": "The energy to part the interface into two relaxed slabs, with the film still strained.", "shortest_distance_across_A": "The shortest distance between an atom of the substrate and one of the film.", "interface_dipole_eV": "How far joining raises the film's levels against the substrate's, from where a common vacuum level puts them."}, "search": ["the learned potential PET-MAD, with D3's dispersion, relaxed 32 placings, and has a work of separation of 0.28 J/m² for this one", "SnS₂ ends, before relaxing and in one cell of its face, in S, Sn at 1.5 Å, S at 2.9 Å", "ZrTe₃ ends, before relaxing and in one cell of its face, in Te₂, Zr at 1.7 Å, Te at 2.9 Å"], "other_endings": [], "bonding": "shortest distance across 3.61 Å (Te–S, the film's atom first); contacts within 1.17 times their covalent radii and 0.7 Å of both atoms' shortest: none", "structure": {"cell_A": [[-1.832, 9.519, 0.0], [-10.992, -6.346, 0.0], [0.0, 0.0, 56.0]], "symbols": "S Sn S S Sn S S Sn S S Sn S S Sn S S Sn S S Sn S S Sn S S Sn S S Sn S S Sn S S Sn S S Sn S S Sn S S Sn S S Sn S S Sn S S Sn S S Sn S S Sn S S Sn S S Sn S S Sn S S Sn S S Sn S S Sn S S Sn S S Sn S S Sn S S Sn S S Sn S S Sn S S Sn S S Sn S S Sn S S Sn S S Sn S S Sn S S Sn S S Sn S Te Te Zr Te Te Zr Te Te Te Te Zr Te Te Zr Te Te Te Te Zr Te Te Zr Te Te Te Te Zr Te Te Zr Te Te Te Te Zr Te Te Zr Te Te Te Te Zr Te Te Zr Te Te Te Te Zr Te Te Zr Te Te Te Te Zr Te Te Zr Te Te Te Te Zr Te Te Zr Te Te Te Te Zr Te Te Zr Te Te", "substrate_atoms": 120, "positions_from_the_learned_potential_A": [[-7.33, -2.11, 7.42], [-9.16, -3.17, 8.88], [-9.16, -1.05, 10.35], [-7.33, -2.12, 13.34], [-9.16, -3.17, 14.81], [-9.16, -1.06, 16.27], [-7.33, -2.12, 19.27], [-9.16, -3.17, 20.73], [-9.16, -1.06, 22.2], [-7.32, -2.11, 25.23], [-9.16, -3.17, 26.66], [-9.18, -1.05, 28.14], [-9.16, 1.06, 7.42], [-10.99, 0.0, 8.88], [-10.99, 2.12, 10.35], [-9.16, 1.06, 13.34], [-10.99, -0.0, 14.81], [-10.99, 2.12, 16.27], [-9.16, 1.06, 19.27], [-10.99, -0.0, 20.73], [-10.99, 2.12, 22.2], [-9.15, 1.07, 25.22], [-10.99, 0.0, 26.64], [-11.03, 2.12, 28.13], [-3.66, -2.11, 7.42], [-5.49, -3.17, 8.88], [-5.5, -1.05, 10.35], [-3.66, -2.12, 13.34], [-5.5, -3.17, 14.81], [-5.5, -1.06, 16.27], [-3.66, -2.12, 19.27], [-5.5, -3.17, 20.73], [-5.5, -1.06, 22.2], [-5.52, 7.39, 25.17], [-7.33, 6.33, 26.67], [-5.47, -1.07, 28.14], [-5.49, 1.06, 7.42], [-7.33, 0.0, 8.88], [-7.33, 2.12, 10.35], [-5.5, 1.06, 13.34], [-7.33, -0.0, 14.81], [-7.33, 2.12, 16.27], [-5.5, 1.06, 19.27], [-7.33, -0.0, 20.73], [-7.33, 2.12, 22.2], [-5.52, 1.05, 25.2], [-7.33, -0.01, 26.69], [-7.32, 2.1, 28.17], [-7.33, 4.23, 7.42], [-9.16, 3.18, 8.88], [-7.33, -4.23, 10.35], [-7.33, 4.23, 13.34], [-9.16, 3.17, 14.81], [-9.16, 5.29, 16.27], [-7.33, 4.23, 19.27], [-9.16, 3.17, 20.73], [-9.16, 5.29, 22.2], [-7.35, 4.22, 25.22], [-9.16, 3.17, 26.7], [-7.34, -4.23, 28.16], [-1.83, 1.06, 7.42], [-3.66, 0.0, 8.88], [-3.66, 2.12, 10.35], [-1.83, 1.06, 13.34], [-3.66, -0.0, 14.81], [-3.66, 2.12, 16.27], [-1.83, 1.06, 19.27], [-3.66, -0.0, 20.73], [-3.66, 2.12, 22.2], [-1.83, 1.05, 25.15], [-3.66, -0.01, 26.61], [-3.64, 2.1, 28.08], [-3.66, 4.23, 7.42], [-5.49, 3.18, 8.88], [-5.5, 5.29, 10.35], [-3.66, 4.23, 13.34], [-5.5, 3.17, 14.81], [-5.5, 5.29, 16.27], [-3.66, 4.23, 19.27], [-5.5, 3.17, 20.73], [-5.5, 5.29, 22.2], [-3.68, 4.22, 25.15], [-5.5, 3.16, 26.65], [-5.47, 5.27, 28.11], [-9.16, -5.29, 7.42], [-10.99, -6.34, 8.88], [-10.99, -4.23, 10.35], [-9.16, -5.29, 13.34], [0.0, 0.0, 14.81], [-10.99, -4.23, 16.27], [-9.16, -5.29, 19.27], [0.0, 0.0, 20.73], [-10.99, -4.23, 22.2], [-10.97, 4.23, 25.2], [-10.99, -6.34, 26.61], [-11.02, -4.22, 28.09], [-10.99, -2.11, 7.42], [-1.83, 3.18, 8.88], [-1.83, 5.29, 10.35], [-10.99, -2.12, 13.34], [-1.83, 3.17, 14.81], [-1.83, 5.29, 16.27], [-10.99, -2.12, 19.27], [-1.83, 3.17, 20.73], [-1.83, 5.29, 22.2], [-10.97, -2.11, 25.18], [-1.83, 3.17, 26.59], [-1.85, 5.28, 28.08], [-1.83, 7.41, 7.42], [-3.66, 6.35, 8.88], [-1.83, -1.05, 10.35], [-1.83, 7.4, 13.34], [-3.66, 6.35, 14.81], [-3.66, 8.46, 16.27], [-1.83, 7.4, 19.27], [-3.66, 6.35, 20.73], [-3.66, 8.46, 22.2], [-1.82, 7.4, 25.16], [-3.66, 6.34, 26.59], [-3.66, 8.45, 28.07], [-5.54, 3.79, 48.58], [-7.38, 1.68, 48.57], [-4.99, 1.47, 46.86], [-7.0, -0.76, 45.74], [-6.46, 2.74, 44.64], [-8.47, 0.5, 43.53], [-6.06, 0.29, 41.82], [-3.89, 2.66, 41.75], [-6.49, 2.73, 38.4], [-8.35, 0.63, 38.34], [-5.94, 0.43, 36.64], [-3.93, 2.65, 35.54], [-7.4, 1.7, 34.42], [-5.39, 3.92, 33.31], [-7.07, -0.75, 31.59], [-4.83, 1.6, 31.59], [-9.57, -0.65, 48.58], [-11.41, -2.76, 48.57], [-9.02, -2.97, 46.86], [-11.03, -5.2, 45.74], [-10.49, -1.7, 44.64], [-1.51, 2.4, 43.53], [-10.09, -4.15, 41.82], [-7.92, -1.78, 41.75], [-10.52, -1.71, 38.4], [-1.39, 2.53, 38.34], [-9.97, -4.02, 36.64], [-7.95, -1.8, 35.54], [-11.43, -2.75, 34.42], [-9.42, -0.54, 33.33], [-11.07, -5.22, 31.6], [-8.86, -2.85, 31.57], [-2.61, 1.25, 48.58], [-4.45, -0.86, 48.57], [-2.06, -1.07, 46.86], [-5.91, 6.22, 45.74], [-3.53, 0.2, 44.64], [-5.54, -2.04, 43.53], [-4.96, 7.27, 41.82], [-0.96, 0.12, 41.75], [-3.56, 0.19, 38.4], [-5.42, -1.91, 38.34], [-4.84, 7.41, 36.64], [-1.0, 0.11, 35.55], [-4.47, -0.84, 34.42], [-2.46, 1.39, 33.33], [-5.97, 6.26, 31.61], [-1.9, -0.94, 31.65], [-6.64, -3.19, 48.58], [-10.31, 4.22, 48.57], [-7.92, 4.01, 46.86], [-9.94, 1.78, 45.74], [-7.56, -4.24, 44.64], [-11.4, 3.04, 43.53], [-9.0, 2.83, 41.82], [-6.82, 5.2, 41.75], [-7.59, -4.25, 38.4], [-11.28, 3.17, 38.34], [-8.87, 2.96, 36.64], [-6.86, 5.18, 35.53], [-10.33, 4.23, 34.42], [-6.5, -3.07, 33.31], [-9.95, 1.79, 31.64], [-7.74, 4.15, 31.54], [-12.5, 1.88, 48.58], [-3.35, 6.12, 48.57], [-11.95, -0.44, 46.86], [-2.97, 3.68, 45.74], [-2.43, 7.18, 44.64], [-4.44, 4.94, 43.53], [-2.03, 4.74, 41.82], [-10.85, 0.76, 41.75], [-2.46, 7.17, 38.4], [-4.32, 5.07, 38.34], [-1.91, 4.87, 36.64], [-10.88, 0.74, 35.55], [-3.37, 6.14, 34.42], [-12.34, 2.0, 33.34], [-3.03, 3.69, 31.57], [-11.77, -0.28, 31.56]], "relaxed_positions_A": [[-7.33, -2.11, 7.42], [-9.16, -3.17, 8.88], [-9.16, -1.05, 10.35], [-7.33, -2.12, 13.34], [-9.16, -3.17, 14.81], [-9.16, -1.06, 16.27], [-7.33, -2.12, 19.27], [-9.16, -3.17, 20.73], [-9.16, -1.06, 22.2], [-7.32, -2.11, 25.23], [-9.16, -3.17, 26.67], [-9.18, -1.05, 28.15], [-9.16, 1.06, 7.42], [-10.99, 0.0, 8.88], [-10.99, 2.12, 10.35], [-9.16, 1.06, 13.34], [-10.99, 0.0, 14.81], [-10.99, 2.12, 16.27], [-9.16, 1.06, 19.27], [-10.99, 0.0, 20.73], [-10.99, 2.12, 22.2], [-9.15, 1.06, 25.23], [-11.0, 0.0, 26.65], [-11.03, 2.12, 28.12], [-3.66, -2.11, 7.42], [-5.49, -3.17, 8.88], [-5.5, -1.05, 10.35], [-3.66, -2.12, 13.34], [-5.5, -3.17, 14.81], [-5.5, -1.06, 16.27], [-3.66, -2.12, 19.27], [-5.5, -3.17, 20.73], [-5.5, -1.06, 22.2], [-5.52, 7.39, 25.17], [-7.33, 6.34, 26.69], [-5.46, -1.06, 28.14], [-5.49, 1.06, 7.42], [-7.33, 0.0, 8.88], [-7.33, 2.12, 10.35], [-5.5, 1.06, 13.34], [-7.33, 0.0, 14.81], [-7.33, 2.12, 16.27], [-5.5, 1.06, 19.27], [-7.33, 0.0, 20.73], [-7.33, 2.12, 22.2], [-5.52, 1.05, 25.2], [-7.33, -0.0, 26.71], [-7.32, 2.11, 28.17], [-7.33, 4.23, 7.42], [-9.16, 3.18, 8.88], [-7.33, -4.23, 10.35], [-7.33, 4.23, 13.34], [-9.16, 3.17, 14.81], [-9.16, 5.29, 16.27], [-7.33, 4.23, 19.27], [-9.16, 3.17, 20.73], [-9.16, 5.29, 22.2], [-7.34, 4.22, 25.22], [-9.16, 3.17, 26.7], [-7.34, -4.22, 28.16], [-1.83, 1.06, 7.42], [-3.66, 0.0, 8.88], [-3.66, 2.12, 10.35], [-1.83, 1.06, 13.34], [-3.66, 0.0, 14.81], [-3.66, 2.12, 16.27], [-1.83, 1.06, 19.27], [-3.66, 0.0, 20.73], [-3.66, 2.12, 22.2], [-1.83, 1.05, 25.15], [-3.66, -0.01, 26.62], [-3.64, 2.1, 28.09], [-3.66, 4.23, 7.42], [-5.49, 3.18, 8.88], [-5.5, 5.29, 10.35], [-3.66, 4.23, 13.34], [-5.5, 3.17, 14.81], [-5.5, 5.29, 16.27], [-3.66, 4.23, 19.27], [-5.5, 3.17, 20.73], [-5.5, 5.29, 22.2], [-3.68, 4.21, 25.15], [-5.49, 3.16, 26.66], [-5.47, 5.27, 28.11], [-9.16, -5.29, 7.42], [-10.99, -6.34, 8.88], [-10.99, -4.23, 10.35], [-9.16, -5.29, 13.34], [0.0, 0.0, 14.81], [-10.99, -4.23, 16.27], [-9.16, -5.29, 19.27], [0.0, 0.0, 20.73], [-10.99, -4.23, 22.2], [-10.97, 4.24, 25.2], [-10.99, -6.34, 26.61], [-11.01, -4.22, 28.09], [-10.99, -2.11, 7.42], [-1.83, 3.18, 8.88], [-1.83, 5.29, 10.35], [-10.99, -2.12, 13.34], [-1.83, 3.17, 14.81], [-1.83, 5.29, 16.27], [-10.99, -2.12, 19.27], [-1.83, 3.17, 20.73], [-1.83, 5.29, 22.2], [-10.97, -2.11, 25.18], [-1.83, 3.17, 26.6], [-1.85, 5.28, 28.08], [-1.83, 7.41, 7.42], [-3.66, 6.35, 8.88], [-1.83, -1.05, 10.35], [-1.83, 7.4, 13.34], [-3.66, 6.35, 14.81], [-3.66, 8.46, 16.27], [-1.83, 7.4, 19.27], [-3.66, 6.35, 20.73], [-3.66, 8.46, 22.2], [-1.82, 7.4, 25.16], [-3.66, 6.34, 26.6], [-3.66, 8.45, 28.07], [-5.54, 3.79, 48.61], [-7.38, 1.68, 48.6], [-4.99, 1.47, 46.89], [-7.01, -0.76, 45.77], [-6.46, 2.74, 44.67], [-8.47, 0.5, 43.56], [-6.07, 0.3, 41.85], [-3.89, 2.66, 41.78], [-6.49, 2.73, 38.43], [-8.35, 0.63, 38.37], [-5.94, 0.43, 36.67], [-3.93, 2.65, 35.57], [-7.4, 1.7, 34.42], [-5.39, 3.92, 33.31], [-7.06, -0.73, 31.61], [-4.83, 1.58, 31.61], [-9.57, -0.65, 48.61], [-11.41, -2.76, 48.6], [-9.02, -2.97, 46.89], [-11.04, -5.2, 45.77], [-10.49, -1.7, 44.67], [-1.51, 2.41, 43.56], [-10.1, -4.15, 41.85], [-7.92, -1.78, 41.78], [-10.52, -1.71, 38.43], [-1.39, 2.54, 38.37], [-9.97, -4.01, 36.67], [-7.95, -1.8, 35.57], [-11.43, -2.74, 34.42], [-9.42, -0.54, 33.32], [-11.06, -5.19, 31.63], [-8.87, -2.87, 31.59], [-2.61, 1.25, 48.61], [-4.45, -0.86, 48.6], [-2.06, -1.07, 46.89], [-5.91, 6.22, 45.77], [-3.53, 0.2, 44.67], [-5.54, -2.03, 43.56], [-4.97, 7.28, 41.85], [-0.96, 0.12, 41.78], [-3.56, 0.2, 38.43], [-5.42, -1.91, 38.37], [-4.84, 7.41, 36.67], [-0.99, 0.11, 35.58], [-4.48, -0.84, 34.42], [-2.46, 1.39, 33.33], [-5.96, 6.27, 31.62], [-1.91, -0.96, 31.67], [-6.64, -3.19, 48.61], [-10.31, 4.22, 48.6], [-7.92, 4.01, 46.89], [-9.94, 1.78, 45.77], [-7.56, -4.24, 44.67], [-11.41, 3.04, 43.56], [-9.0, 2.83, 41.85], [-6.82, 5.2, 41.78], [-7.59, -4.25, 38.43], [-11.28, 3.17, 38.37], [-8.87, 2.97, 36.67], [-6.86, 5.18, 35.56], [-10.33, 4.24, 34.42], [-6.5, -3.07, 33.31], [-9.96, 1.81, 31.64], [-7.75, 4.13, 31.58], [-12.5, 1.89, 48.61], [-3.35, 6.12, 48.6], [-11.95, -0.43, 46.89], [-2.98, 3.69, 45.77], [-2.43, 7.18, 44.67], [-4.44, 4.95, 43.56], [-2.04, 4.74, 41.85], [-10.85, 0.76, 41.78], [-2.46, 7.18, 38.43], [-4.32, 5.07, 38.37], [-1.91, 4.87, 36.67], [-10.88, 0.74, 35.58], [-3.37, 6.14, 34.42], [-12.34, 2.01, 33.34], [-3.01, 3.71, 31.58], [-11.79, -0.31, 31.6]], "largest_force_eV_per_A": 0.064}, "run_times": ["structure search with the learned potential PET-MAD and D3 (200 atoms): 365 s on 16 vCPUs (AMD EPYC).", "r²SCAN+rVV10 potentials and edges of a bulk crystal in our DFT code (3 atoms): 4 s on 16 vCPUs (AMD EPYC).", "HSE06 band edges of a bulk crystal in our DFT code (3 atoms): 7 s on 16 vCPUs (Intel Xeon).", "r²SCAN+rVV10 relaxation of a slab in our DFT code, 3 runs (80 to 200 atoms): 44 to 459 s each on 16 vCPUs (AMD EPYC).", "r²SCAN+rVV10 single point of a slab in our DFT code (200 atoms): 335 s on 60 vCPUs (AMD EPYC).", "r²SCAN+rVV10 single point of a slab in our DFT code, 2 runs (80 to 120 atoms): 91 to 204 s each on 16 vCPUs (AMD EPYC)."]}